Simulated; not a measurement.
{"formula": "Sr6Si2NH", "space_group": "P2_1/c", "property": "effective masses", "method": {"name": "r²SCAN+rVV10 without spin–orbit coupling or phonons, as the bare bands' conductivity masses, averaged over each edge's carriers at 300 K", "program": "The DFT code and BoltzTraP2 26.3.1", "known_error": "In our tests against HSE06 with spin–orbit coupling, r²SCAN's mean masses were 8% off for the electrons of 12 semiconductors and 13% off for the holes of nine, which were mostly too light."}, "notes": ["A carrier's mass is the harmonic mean over directions.", "The distance to the next band is the least at one k-point, among the states within 0.1 eV of the edge."], "caution": "The crystal's structure or ground state is in some doubt; see the notes after the results.", "values": {"electron_mass_mₑ": 0.43, "electron_masses_by_direction_mₑ": {"at 4° from the normal to the ab plane": 0.27, "along b": 0.55, "at 4° from a": 0.75}, "electron_density_of_states_mass_mₑ": 0.43, "effective_density_of_conduction_states_at_300_K_per_cm3": 7.2e+18, "conduction_bottom_at": "Γ", "distance_to_the_next_conduction_band_eV": 0.06, "hole_mass_mₑ": 0.8, "hole_masses_by_direction_mₑ": {"at 5° from a": 0.75, "along b": 0.77, "at 5° from the normal to the ab plane": 0.9}, "hole_density_of_states_mass_mₑ": 1.6, "effective_density_of_valence_states_at_300_K_per_cm3": 5.2e+19, "valence_top_at": "Γ", "distance_to_the_next_valence_band_eV": 0.0}, "structure": {"cell": {"a": 7.201, "b": 7.341, "c": 12.509, "beta": 125.03}, "sites": [["Sr", "4e", 0.1656, 0.016, 0.2406], ["Sr", "4e", 0.2366, 0.7183, 0.0391], ["Sr", "4e", 0.3213, 0.199, 0.0397], ["Si", "4e", 0.2607, 0.0437, 0.7496], ["N", "2a", 0, 0, 0], ["H", "2d", 0.5, 0, 0.5]], "relaxed_in": "r²SCAN+rVV10", "starting_structure": "a guess, made by putting other elements into another crystal's structure, and relaxing or resizing it with learned potentials"}, "ground_state": {"method": "r²SCAN+rVV10", "program": "dft", "energy_above_hull_meV_per_atom": 0, "magnetic_order": "none"}, "notes_on_the_results": {"notes": ["The remaining notes are on the crystal's structure and ground state.", "At its size, the gap in r²SCAN+rVV10 is typically 20 to 40% too narrow, by our tests, and can be under half the real one."]}, "run_times": {"this_property": ["r²SCAN+rVV10 single point with band energies, 6 runs (20 atoms, 24 k-points): from 13 s (bands at 33 k-points) to 37 s (bands at 320 k-points) on 16 vCPUs (Intel Xeon), summing to 2.7 min.", "BoltzTraP2, band interpolation and Boltzmann transport (20 atoms, 11 bands, 752 irreducible k-points): 15 s on 4 vCPUs (AMD EPYC).", "Together these used 44 vCPU-minutes."]}}